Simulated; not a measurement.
{"series": "Local modes of an interstitial F paired with another defect, in germanium", "what_changes": "the partner, with the pair's charge", "about": "These values are gathered from the members' own records, and the series may have further members that aren't given here. A pair of members is compared in the methods that have both. The methods disagree on it if two put it in opposite orders, each by more than any stated margin, and it's otherwise too close to tell if one is within that margin. Signs are counted likewise. A percentage is null where the mean size is within the margin. Agreement between methods doesn't show that they're right.", "quantities": [{"quantity": "the harmonic wavenumber of the highest local vibrational mode of the defect's light atoms and their neighbours, in cm⁻¹", "methods_and_checks": ["Plane-wave PAW DFT in VASP, by finite displacements, in cells of 64 to 224 sites. Each method relaxes the defect itself, on one fixed lattice. A mode counts as local only outside the host's phonon bands, so a defect with none may still vibrate faster than one whose mode lies in a gap between them. Another method's value is for the mode that is highest in r²SCAN, though it may not be that method's own highest. It's r²SCAN's value times their ratio, which may be from a smaller cell or fewer k-points. A small v is a vacancy. For modes of heavier atoms, r²SCAN passed a check against 45 measured lines in semiconductors, with none in an oxide. It found no mode for one. Its harmonic values of the rest were 2.0% off on average and 9% at worst, and its changes between defects in one host were 8% off, with the right sign in 269 of the 270 that were over 3%. HSE06 was about 2% off, and PBEsol and RPBE 3 to 4% too low."], "members": [{"member": "v_Ge–F_i(+1)", "note": "In r²SCAN it lies 65% above the host's phonon bands. The light atom with the largest share is F (78%), which is nearest to Ge at 1.83 Å. A small gap between its levels may soften it. It's sensitive to the cell's size.", "r²SCAN": 488.0}, {"member": "v_Ge–F_i(-1)", "note": "In r²SCAN it lies 92% above the host's phonon bands. The light atom with the largest share is F (82%), which is nearest to Ge at 1.80 Å. Its spin is undecided. A small gap between its levels may soften it.", "r²SCAN": 569.0, "HSE06": 572.0, "PBEsol": 525.0, "RPBE": 512.0}, {"member": "N_Ge–F_i(0)", "note": "In r²SCAN it lies 110% above the host's phonon bands. The light atom with the largest share is F (76%), which is nearest to Ge at 1.79 Å. Its form may be metastable in r²SCAN.", "r²SCAN": 622.0, "HSE06": 633.0, "PBEsol": 590.0}, {"member": "F_i–F_i(0)", "note": "In r²SCAN it lies 47% above the host's phonon bands. The light atom with the largest share is F (49%), which is nearest to Ge at 1.96 Å and Ge at 2.11 Å.", "r²SCAN": 435.0, "HSE06": 436.0, "PBEsol": 407.0, "RPBE": 396.0}, {"member": "Al_Ge–F_i(-2)", "note": "In r²SCAN it lies 74% above the host's phonon bands. The light atom with the largest share is F (56%), which is nearest to Al at 1.80 Å and Ge at 2.59 Å.", "r²SCAN": 515.0, "HSE06": 500.0, "PBEsol": 488.0, "RPBE": 483.0}, {"member": "Al_Ge–F_i(0)", "note": "In r²SCAN it lies 117% above the host's phonon bands. The light atom with the largest share is F (73%), which is nearest to Al at 1.75 Å and Ge at 1.91 Å.", "r²SCAN": 643.0, "HSE06": 634.0, "PBEsol": 594.0, "RPBE": 589.0}, {"member": "Si_Ge–F_i(+1)", "note": "In r²SCAN it lies 116% above the host's phonon bands. The light atom with the largest share is F (65%), which is nearest to Si at 1.69 Å and Ge at 1.99 Å.", "r²SCAN": 641.0, "HSE06": 646.0, "PBEsol": 598.0, "RPBE": 596.0}, {"member": "Si_Ge–F_i(-1)", "note": "In r²SCAN it lies 53% above the host's phonon bands. The light atom with the largest share is F (58%), which is nearest to Si at 1.78 Å and Ge at 2.61 Å. It's sensitive to the cell's size.", "r²SCAN": 454.0, "PBEsol": 430.0, "RPBE": 412.0}, {"member": "S_Ge–F_i(+1)", "note": "In r²SCAN it lies 57% above the host's phonon bands. The light atom with the largest share is F (87%), which is nearest to Ge at 1.89 Å.", "r²SCAN": 465.0, "HSE06": 467.0, "PBEsol": 418.0, "RPBE": 396.0}, {"member": "Ga_Ge–F_i(0)", "note": "In r²SCAN it lies 87% above the host's phonon bands. The light atom with the largest share is F (90%), which is nearest to Ge at 1.86 Å and Ga at 1.95 Å.", "r²SCAN": 554.0, "HSE06": 562.0, "PBEsol": 505.0, "RPBE": 492.0}, {"member": "As_Ge–F_i(0)", "note": "In r²SCAN it lies 10% above the host's phonon bands. The light atom with the largest share is F (82%), which is nearest to Ge at 2.02 Å and Ge at 2.52 Å.", "r²SCAN": 325.0, "HSE06": 326.0, "PBEsol": 303.0, "RPBE": 294.0}, {"member": "In_Ge–F_i(0)", "note": "In r²SCAN it lies 85% above the host's phonon bands. The light atom with the largest share is F (89%), which is nearest to Ge at 1.85 Å and In at 2.16 Å.", "r²SCAN": 549.0, "HSE06": 559.0, "PBEsol": 501.0, "RPBE": 488.0}, {"member": "Sn_Ge–F_i(+1)", "note": "In r²SCAN it lies 75% above the host's phonon bands. The light atom with the largest share is F (92%), which is nearest to Ge at 1.89 Å and Sn at 2.09 Å.", "r²SCAN": 518.0, "HSE06": 534.0, "PBEsol": 474.0, "RPBE": 466.0}, {"member": "Bi_Ge–F_i(0)", "note": "In r²SCAN it lies 22% above the host's phonon bands. The light atom with the largest share is F (85%), which is nearest to Ge at 1.95 Å. It's sensitive to the cell's size.", "r²SCAN": 363.0, "PBEsol": 341.0, "RPBE": 329.0}], "agreement": {"margin": 10.0, "all methods": {"on_each_member's_sign": {"agree": 13, "disagree": 0}, "on_each_pair's_order": {"agree": 68, "disagree": 2, "too_close_to_tell": 8}}, "PBEsol against r²SCAN": {"on_each_member's_sign": {"agree": 13, "disagree": 0}, "on_each_pair's_order": {"agree": 72, "disagree": 1, "too_close_to_tell": 5}, "mean_difference": -36.8, "mean_absolute_difference_as_percent_of_the_mean_size": 7.2, "mean_absolute_difference_in_changes_between_members_as_percent_of_their_mean_size": 10.8}, "RPBE against r²SCAN": {"on_each_member's_sign": {"agree": 12, "disagree": 0}, "on_each_pair's_order": {"agree": 59, "disagree": 1, "too_close_to_tell": 6}, "mean_difference": -48.2, "mean_absolute_difference_as_percent_of_the_mean_size": 9.6, "mean_absolute_difference_in_changes_between_members_as_percent_of_their_mean_size": 13.1}, "HSE06 against r²SCAN": {"on_each_member's_sign": {"agree": 11, "disagree": 0}, "on_each_pair's_order": {"agree": 50, "disagree": 0, "too_close_to_tell": 5}, "mean_difference": 3.0, "mean_absolute_difference_as_percent_of_the_mean_size": 1.4, "mean_absolute_difference_in_changes_between_members_as_percent_of_their_mean_size": 9.2}}}]}